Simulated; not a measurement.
{"formula": "Sc2Se", "space_group": "Pnma", "property": "orbital make-up of the electronic states", "method": {"name": "r²SCAN, with Löwdin's projections of the states", "program": "our DFT code", "known_error": "In our tests on 61 crystals, our DFT code and VASP agreed within 0.05 eV on a centre and 1 point on a share nine times in ten, but another choice of orbitals often changes a share by 10 to 60% of itself, and typically moves a centre by 0.1 eV, or by 0.3 for an early metal's d and 0.7 for a metal's p."}, "notes": ["Our DFT code projects the states on free atoms' orbitals, made orthogonal by Löwdin's method, and our own script averages over energy, so counts and shares are approximate.", "A shell's centre is the mean energy of the middle 80% of its filled states, over all its element's atoms, and its marks are the means around their 10% and 90% points. Its count includes its share of the bonds, so a formally empty shell has one too.", "Energies are from the Fermi level, and states are counted down to −17 eV. A shell may have gaps between its marks, so its centre is a mean and needn't be a level. Weight in a distant band can pull a mark far out, and the centre too.", "Densities of states are of both spins, and are converged to about 5%, except beside narrow peaks and in dips. Those at the Fermi level are averaged over about 0.1 eV, so beside a steep edge they take in its tail.", "The rest of the states lies in shells that aren't named, such as most elements' outer s, or in no orbital, as between the atoms. Most metals' empty p shells aren't projected on, so their neighbours' counts and shares take in part of that weight.", "The d shell of Sc is wide enough to take in part of the neighbours' states, so its weight in the filled states and at the Fermi level can be too high.", "These states are calculated without spin–orbit coupling, which would split Se 4p."], "caution": "The crystal's structure or ground state is in some doubt; see the notes after the results.", "structure": {"cell": {"a": 19.612, "b": 3.682, "c": 10.243}, "sites": [["Sc", "4c", 0.0149, 0.25, 0.1134], ["Sc", "4c", 0.1112, 0.25, 0.8435], ["Sc", "4c", 0.1604, 0.25, 0.5409], ["Sc", "4c", 0.2632, 0.25, 0.2711], ["Sc", "4c", 0.3535, 0.25, 0.5846], ["Sc", "4c", 0.4673, 0.25, 0.8836], ["Se", "4c", 0.1241, 0.25, 0.2864], ["Se", "4c", 0.2388, 0.25, 0.9833], ["Se", "4c", 0.4299, 0.25, 0.1456]], "relaxed_in": "r²SCAN", "starting_structure": "a guess, made by putting other elements into another crystal's structure, and relaxing or resizing it with learned potentials"}, "values": {"filled_shells": {"Sc 3d": {"electrons_per_atom": 2.0, "centre_eV": -1.61, "lower_mark_eV": -6.3, "upper_mark_eV": -0.2}, "Se 4p": {"electrons_per_atom": 4.7, "centre_eV": -5.13, "lower_mark_eV": -6.3, "upper_mark_eV": -3.8}}, "states_at_the_fermi_level_per_eV_per_atom": 0.72, "mean_states_per_eV_per_atom_in_ranges_from_the_fermi_level": {"−1.5 to 0 eV": 0.78, "−0.3 to 0 eV": 0.8, "0 to 0.3 eV": 0.73, "0 to 1.5 eV": 0.81}, "shares_at_the_fermi_level_percent": {"Sc 3d": 88, "Se 4p": 2, "the rest": 10}, "states_at_the_fermi_level_per_eV_per_atom_of_its_element": {"Sc 3d": 0.95, "Se 4p": 0.041}}, "ground_state": {"method": "r²SCAN", "program": "our DFT code", "energy_above_hull_meV_per_atom": 25, "magnetic_order": "ferromagnetic", "kind_of_order_is_decided_in_this_method": false}, "notes_on_the_results": {"notes": ["Within 1.5 eV of the Fermi level the density of states, per eV and atom and averaged over about 0.1 eV, is highest (1.09) at −0.80 eV. Within 1.5 eV of the Fermi level it is lowest (0.33) at the lower end of that range.", "The remaining notes are on the crystal's structure and ground state.", "The magnetic order is undecided, since the lowest states are too close to rank with confidence. DFT often gives a metal weak moments that the real one lacks, so this one's may not be real."]}, "run_times": {"this_property": ["Our DFT code, r²SCAN single point with density of states (36 atoms, 120 k-points, 504-point k-mesh for the density of states, spin-polarised): 11 min on 16 vCPUs (AMD EPYC)."]}}